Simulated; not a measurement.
{"material": "Pm-3n Mo₃Ga(100) on Pmc2₁ AlGaN₂(010) [wurtzite (10-10)]", "family": "metals on semiconductors and insulators", "design": {"substrate": "AlGaN2", "film": "Mo3Ga", "fit": 1}, "method": "One abrupt interface between two stoichiometric slabs in vacuum, at 0 K, with the film strained to the substrate. Indices are on the axes of each space group's standard setting. Each crystal was relaxed beforehand in r²SCAN+rVV10 in VASP. The learned potential PET-MAD ranked its faces and endings, and with D3 chose the arrangement, and but for magnetic metals and some other magnets set the film's thinning and inner displacements and each slab's far face, which DFT holds as they are. r²SCAN+rVV10 in our DFT code (PAW, 480 eV, dipole correction) relaxed up to 6 Å on each side of the interface, and the same atoms of each slab alone, for up to three pairs of endings. The values are those of the pair with the highest work of separation less the cost of its two cuts, which is the potential's less what the bare slabs gain in DFT. Band edges are those of the unstrained bulk crystals in HSE06, plus any spin–orbit shift from r²SCAN in VASP, lined up by the atoms' potentials in each slab's middle, and followed to the interface along any field there.", "check_against_measurements": {"summary": "The barriers were compared with published measurements on 249 pairs, whatever face was measured and with a pair's two barriers related by its measured gap, and were 0.45 eV off for electrons and 0.53 for holes (root mean square), with the largest misses on wide gaps. Their differences between two substrates under one metal beat predicting none, though for electrons only narrowly without the gaps of over 5 eV, but those between two metals on one substrate didn't: they were 0.44 eV off against 0.38, though 70% of those measured at 0.2 eV or more had the right sign. The works were compared with those of 62 pairs, mostly from liquid drops on ceramics or glass and then raised by 28% (the median by which the solid metals' calculated surface energies exceed their liquids' measured surface tensions), and were 0.76 J/m² too high on average, most of all on nitrides, SiC and diamond, and their differences were worse than predicting none (1.04 against 0.54 J/m²). The dipole is unchecked. Where two metals' barriers were calculated to differ by 0.65 eV or more, the measured difference was typically a third of that, so a ranking of metals is the calculation's, and may not hold in real contacts. The 25 electron barriers that were calculated at 0.6 eV or less, with 1.5 eV or more for holes, were 0.5 eV too low on average. About a fifth of the library was added after this comparison: most of its magnets, ordered alloys and semimetals, every crystal of over 24 atoms, and those with Pr, Nd or a noble gas. Eleven electron barriers with those metals, seven of them Cr's, were then 0.77 eV off, or 0.43 without Cr on BN, which was 2.2 eV too low. Three more were stopped unfinished.", "properties": {"electron barrier": {"bar": "missed, with an error in a change of substrate of 0.63 eV, against a bar of 0.40 and 1.31 for predicting no change", "least_change_taken_as_resolved": "0.65 eV"}, "hole barrier": {"bar": "missed, with an error in a change of substrate of 0.80 eV, against a bar of 0.40 and 1.71 for predicting no change", "least_change_taken_as_resolved": "0.8 eV"}}, "failed": {"a barrier's change between two metals on one substrate": "an error of 0.44 eV, against a bar of 0.40 and 0.38 for predicting no change", "work of separation": "an error in a change of 1.04 J/m², against a bar of 0.45 and 0.54 for predicting no change"}}, "known_limit": "Against measurements of liquid metals on crystals with a gap, this method's works of separation did worse than predicting no change. They are those of ideal, clean faces, and can be many times the measured ones, above all on diamond, SiC and nitrides.", "warnings": ["Under this face, AlGaN₂'s ordered cell has planes with unlike shares of Ga and Al, where a random alloy's are alike. So its bare levels and the values belong to this ordering and ending, and needn't be the alloy's.", "AlGaN₂ is a small ordered cell, which stands for a crystal whose mixed atoms are usually disordered. Its gap and band edges may differ from a random one's by a few tenths of an eV.", "Nothing tests how far the two crystals would react in time, or whether this interface could be grown. Other faces, endings or oxygen contents can give very different values."], "substrate": {"formula": "AlGaN2", "space_group": "Pmc2_1", "lattice_lengths_A": [3.141, 5.435, 5.088], "face": "(010)", "cells_in_the_ending": 1, "outer_planes_before_relaxing": "GaN, AlN at 0.9 Å, AlN at 2.7 Å", "on_the_relaxed_bare_face": "each element's outermost atom lies at a depth of 0.0 Å for N, 0.2 Å for Ga and 0.8 Å for Al", "hse06_gap_eV": 4.39, "r2scan_rvv10_gap_without_spin_orbit_coupling_eV": 3.55, "spin_orbit_coupling_included": true, "bare_ionisation_energy_eV": 6.84, "bare_electron_affinity_eV": 2.45}, "film": {"formula": "Mo3Ga", "space_group": "Pm-3n", "lattice_lengths_A": [4.935, 4.935, 4.935], "face": "(100)", "cells_in_the_ending": 1, "outer_planes_before_relaxing": "Mo, Mo₂Ga at 1.2 Å, Mo at 2.5 Å", "on_the_relaxed_bare_face": "each element's outermost atom lies at a depth of 0.0 Å for Mo and 0.9 Å for Ga", "note": "The lattice lengths are the unstrained crystal's, and the bare levels the strained film's.", "bare_work_function_eV": 4.18}, "fit": "2 cells of Mo₃Ga(100) on 3 of AlGaN₂(010), with [010] along [001], in 47.9 Å² and 136 atoms; the film is strained by +3.1% and −4.5% in the plane and +0.4% along its normal", "values": {"electron_barrier_eV": 1.82, "hole_barrier_eV": 2.57, "work_of_separation_J_per_m2": 2.94, "shortest_distance_across_A": 2.01, "interface_dipole_eV": -0.09}, "standard_errors": {"work_of_separation_J_per_m2": 0.12, "electron_barrier_eV": 0.08, "hole_barrier_eV": 0.08, "interface_dipole_eV": 0.36, "shortest_distance_across_A": 0.07}, "definitions": {"electron_barrier_eV": "The substrate's conduction edge less the Fermi level.", "hole_barrier_eV": "The Fermi level less the substrate's valence edge.", "work_of_separation_J_per_m2": "The energy to part the interface into two relaxed slabs, with the film still strained.", "shortest_distance_across_A": "The shortest distance between an atom of the substrate and one of the film.", "interface_dipole_eV": "How far joining raises the film's levels against the substrate's, from where a common vacuum level puts them.", "standard_errors": "Rough allowances for tied endings, a field in a slab, charge in r²SCAN's bands or a semimetal's gap on the k-mesh. They aren't statistical, and leave out the method's own error."}, "search": ["the learned potential PET-MAD, with D3's dispersion, relaxed 32 placings of 2 pairs of endings, and has a work of separation of 2.85 J/m² for this one", "AlGaN₂ ends, before relaxing and in one cell of its face, in GaN, AlN at 0.9 Å, AlN at 2.7 Å", "Mo₃Ga ends, before relaxing and in one cell of its face, in Mo, Mo₂Ga at 1.2 Å, Mo at 2.5 Å", "AlGaN₂'s indices are on its ordered cell's axes, and its (010) is the (10-10) face of its parent wurtzite"], "other_endings": ["in the same DFT with Mo₃Ga ending in Mo₂Ga, Mo at 1.2 Å, Mo₂Ga at 2.5 Å, which ranks 0.46 J/m² behind: electron barrier 1.66 eV, hole barrier 2.73 eV, dipole +0.64 eV and work of separation 2.69 J/m², with a bare work function of 4.74 eV for Mo₃Ga and Mo–N nearest across (its joined cell's furthest atom, of Ga, moved 0.18 Å)", "another pair of endings ties with the first, in this ranking or in the potential's alone, so its values could have come first"], "bonding": "shortest distance across 2.01 Å (Mo–N, the film's atom first); contacts within 1.17 times their covalent radii and 0.7 Å of both atoms' shortest: Mo–N 10.4 per nm² at 2.01–2.57 Å, Mo–Al 2.1 per nm² at 2.54 Å, Mo–Ga 14.6 per nm² at 2.61–3.08 Å, Ga–Ga 2.1 per nm² at 2.71 Å", "structure": {"cell_A": [[0.0, 5.088, 0.0], [-9.424, 0.0, 0.0], [0.0, 0.0, 46.08]], "symbols": "Ga N Al N N Al N Ga Ga N Al N N Al N Ga Ga N Al N N Al N Ga Ga N Al N N Al N Ga Ga N Al N N Al N Ga Ga N Al N N Al N Ga Ga N Al N N Al N Ga Ga N Al N N Al N Ga Ga N Al N N Al N Ga Ga N Al N N Al N Ga Ga N Al N N Al N Ga Ga N Al N N Al N Ga Mo Mo Ga Mo Mo Mo Ga Mo Mo Mo Ga Mo Mo Mo Ga Mo Mo Mo Ga Mo Mo Mo Ga Mo Mo Mo Ga Mo Mo Mo Ga Mo Mo Mo Ga Mo Mo Mo Ga Mo", "substrate_atoms": 96, "positions_from_the_learned_potential_A": [[-6.28, 0.17, 7.03], [-6.28, 1.96, 6.81], [-4.71, 2.53, 7.58], [-4.71, 4.42, 7.68], [-4.71, 1.89, 9.42], [-4.71, 0.01, 9.5], [-6.28, 4.5, 10.33], [-6.28, 2.53, 10.34], [-6.28, 0.0, 12.18], [-6.28, 1.96, 12.21], [-4.71, 2.54, 13.08], [-4.71, 4.43, 13.12], [-4.71, 1.89, 14.85], [-4.71, 0.0, 14.89], [-6.28, 4.51, 15.76], [-6.28, 2.55, 15.79], [-6.28, 0.0, 17.62], [-6.28, 1.96, 17.65], [-4.71, 2.54, 18.52], [-4.71, 4.43, 18.56], [-4.71, 1.89, 20.29], [-4.71, 0.0, 20.32], [-6.28, 4.51, 21.19], [-6.28, 2.55, 21.22], [-6.28, 0.02, 23.05], [-6.28, 1.98, 23.1], [-4.69, 2.57, 23.94], [-4.69, 4.46, 23.98], [-4.68, 1.95, 25.72], [-4.64, 0.07, 25.72], [-6.28, 4.59, 26.45], [-6.28, 2.69, 26.56], [-3.14, 0.17, 7.03], [-3.14, 1.96, 6.81], [-1.57, 2.53, 7.58], [-1.57, 4.42, 7.68], [-1.57, 1.89, 9.42], [-1.57, 0.01, 9.5], [-3.14, 4.5, 10.33], [-3.14, 2.53, 10.34], [-3.14, 0.0, 12.18], [-3.14, 1.96, 12.21], [-1.57, 2.54, 13.08], [-1.57, 4.43, 13.12], [-1.57, 1.89, 14.85], [-1.57, 0.0, 14.89], [-3.14, 4.51, 15.76], [-3.14, 2.55, 15.79], [-3.14, 0.0, 17.62], [-3.14, 1.96, 17.65], [-1.57, 2.54, 18.52], [-1.57, 4.43, 18.56], [-1.57, 1.89, 20.29], [-1.57, 0.0, 20.32], [-3.14, 4.51, 21.19], [-3.14, 2.55, 21.22], [-3.15, 0.01, 23.01], [-3.13, 1.96, 23.1], [-1.57, 2.52, 23.99], [-1.57, 4.4, 23.95], [-1.57, 1.87, 25.83], [-1.57, 5.04, 25.64], [-3.11, 4.56, 26.72], [-3.18, 2.57, 26.83], [-0.0, 0.17, 7.03], [-9.42, 1.96, 6.81], [-7.85, 2.53, 7.58], [-7.85, 4.42, 7.68], [-7.85, 1.89, 9.42], [-7.85, 0.01, 9.5], [-0.0, 4.5, 10.33], [-0.0, 2.53, 10.34], [0.0, 0.0, 12.18], [0.0, 1.96, 12.21], [-7.85, 2.54, 13.08], [-7.85, 4.43, 13.12], [-7.85, 1.89, 14.85], [-7.85, 0.0, 14.89], [0.0, 4.51, 15.76], [0.0, 2.55, 15.79], [0.0, 0.0, 17.62], [0.0, 1.96, 17.65], [-7.85, 2.54, 18.52], [-7.85, 4.43, 18.56], [-7.85, 1.89, 20.29], [-7.85, 0.0, 20.32], [0.0, 4.51, 21.19], [0.0, 2.55, 21.22], [-9.42, 0.01, 23.01], [-0.01, 1.96, 23.1], [-7.87, 2.58, 23.94], [-7.88, 4.46, 23.98], [-7.88, 1.96, 25.72], [-7.93, 0.07, 25.72], [-0.04, 4.55, 26.72], [-9.38, 2.57, 26.83], [-8.64, 1.86, 38.92], [-8.64, 4.45, 38.92], [-6.28, 3.15, 39.27], [-6.28, 0.6, 38.05], [-7.45, 3.15, 36.7], [-5.12, 3.15, 36.7], [-8.64, 0.61, 36.61], [-6.28, 0.61, 35.45], [-8.64, 1.87, 34.23], [-8.64, 4.43, 34.23], [-6.29, 3.15, 34.23], [-6.28, 0.61, 33.02], [-7.46, 3.13, 31.76], [-5.11, 3.13, 31.77], [-8.64, 0.56, 31.76], [-6.28, 0.57, 30.52], [-8.64, 1.88, 29.41], [-8.71, 4.5, 29.08], [-6.28, 3.12, 29.27], [-6.29, 0.6, 28.15], [-3.93, 1.86, 38.92], [-3.92, 4.45, 38.92], [-1.57, 3.15, 39.27], [-1.57, 0.6, 38.05], [-2.74, 3.15, 36.7], [-0.4, 3.15, 36.7], [-3.93, 0.61, 36.61], [-1.57, 0.61, 35.45], [-3.93, 1.87, 34.23], [-3.93, 4.43, 34.23], [-1.57, 3.15, 34.23], [-1.57, 0.61, 33.01], [-2.75, 3.13, 31.76], [-0.39, 3.13, 31.77], [-3.92, 0.56, 31.76], [-1.57, 0.6, 30.51], [-3.93, 1.88, 29.4], [-3.85, 4.51, 29.07], [-1.57, 3.1, 29.27], [-1.57, 0.55, 28.04]], "relaxed_positions_A": [[-6.28, 0.17, 7.03], [-6.28, 1.96, 6.81], [-4.71, 2.53, 7.58], [-4.71, 4.42, 7.68], [-4.71, 1.89, 9.42], [-4.71, 0.01, 9.5], [-6.28, 4.5, 10.33], [-6.28, 2.53, 10.34], [-6.28, 0.0, 12.18], [-6.28, 1.96, 12.21], [-4.71, 2.54, 13.08], [-4.71, 4.43, 13.12], [-4.71, 1.89, 14.85], [-4.71, 0.0, 14.89], [-6.28, 4.51, 15.76], [-6.28, 2.55, 15.79], [-6.28, 0.0, 17.62], [-6.28, 1.96, 17.65], [-4.71, 2.54, 18.52], [-4.71, 4.43, 18.56], [-4.71, 1.89, 20.29], [-4.71, 0.0, 20.32], [-6.28, 4.51, 21.19], [-6.28, 2.55, 21.22], [-6.28, 0.02, 23.07], [-6.28, 1.98, 23.08], [-4.7, 2.56, 23.94], [-4.69, 4.45, 23.98], [-4.69, 1.92, 25.7], [-4.62, 0.04, 25.75], [-6.28, 4.54, 26.48], [-6.28, 2.62, 26.59], [-3.14, 0.17, 7.03], [-3.14, 1.96, 6.81], [-1.57, 2.53, 7.58], [-1.57, 4.42, 7.68], [-1.57, 1.89, 9.42], [-1.57, 0.01, 9.5], [-3.14, 4.5, 10.33], [-3.14, 2.53, 10.34], [-3.14, 0.0, 12.18], [-3.14, 1.96, 12.21], [-1.57, 2.54, 13.08], [-1.57, 4.43, 13.12], [-1.57, 1.89, 14.85], [-1.57, 0.0, 14.89], [-3.14, 4.51, 15.76], [-3.14, 2.55, 15.79], [-3.14, 0.0, 17.62], [-3.14, 1.96, 17.65], [-1.57, 2.54, 18.52], [-1.57, 4.43, 18.56], [-1.57, 1.89, 20.29], [-1.57, 0.0, 20.32], [-3.14, 4.51, 21.19], [-3.14, 2.55, 21.22], [-3.14, 0.0, 23.03], [-3.13, 1.96, 23.09], [-1.57, 2.51, 24.02], [-1.57, 4.4, 23.95], [-1.57, 1.85, 25.83], [-1.57, 5.02, 25.67], [-3.1, 4.53, 26.72], [-3.21, 2.55, 26.85], [-0.0, 0.17, 7.03], [-9.42, 1.96, 6.81], [-7.85, 2.53, 7.58], [-7.85, 4.42, 7.68], [-7.85, 1.89, 9.42], [-7.85, 0.01, 9.5], [-0.0, 4.5, 10.33], [-0.0, 2.53, 10.34], [0.0, 0.0, 12.18], [0.0, 1.96, 12.21], [-7.85, 2.54, 13.08], [-7.85, 4.43, 13.12], [-7.85, 1.89, 14.85], [-7.85, 0.0, 14.89], [0.0, 4.51, 15.76], [0.0, 2.55, 15.79], [0.0, 0.0, 17.62], [0.0, 1.96, 17.65], [-7.85, 2.54, 18.52], [-7.85, 4.43, 18.56], [-7.85, 1.89, 20.29], [-7.85, 0.0, 20.32], [0.0, 4.51, 21.19], [0.0, 2.55, 21.22], [-9.42, 0.0, 23.03], [-0.02, 1.96, 23.09], [-7.87, 2.56, 23.94], [-7.87, 4.45, 23.98], [-7.88, 1.92, 25.7], [-7.94, 0.04, 25.75], [-0.04, 4.53, 26.72], [-9.36, 2.55, 26.85], [-8.64, 1.81, 38.96], [-8.63, 4.4, 38.96], [-6.28, 3.1, 39.31], [-6.28, 0.56, 38.1], [-7.45, 3.1, 36.74], [-5.11, 3.11, 36.74], [-8.64, 0.56, 36.65], [-6.28, 0.56, 35.49], [-8.64, 1.83, 34.27], [-8.64, 4.39, 34.27], [-6.28, 3.11, 34.27], [-6.28, 0.56, 33.03], [-7.46, 3.1, 31.77], [-5.11, 3.1, 31.77], [-8.64, 0.53, 31.79], [-6.28, 0.57, 30.56], [-8.65, 1.84, 29.4], [-8.7, 4.47, 29.17], [-6.28, 3.07, 29.27], [-6.28, 0.53, 28.17], [-3.92, 1.81, 38.96], [-3.92, 4.4, 38.96], [-1.57, 3.1, 39.31], [-1.57, 0.56, 38.1], [-2.74, 3.1, 36.74], [-0.4, 3.11, 36.74], [-3.93, 0.56, 36.65], [-1.57, 0.56, 35.49], [-3.93, 1.83, 34.27], [-3.93, 4.39, 34.27], [-1.57, 3.11, 34.27], [-1.57, 0.57, 33.05], [-2.75, 3.11, 31.78], [-0.39, 3.11, 31.78], [-3.92, 0.53, 31.79], [-1.57, 0.55, 30.55], [-3.92, 1.84, 29.4], [-3.86, 4.47, 29.17], [-1.57, 3.07, 29.32], [-1.57, 0.51, 28.14]], "largest_force_eV_per_A": 0.022}, "run_times": ["structure search with the learned potential PET-MAD and D3 (136 atoms): 358 s on 16 vCPUs (AMD EPYC).", "r²SCAN+rVV10 potentials and edges of a bulk crystal in our DFT code (8 atoms): 5 s on 16 vCPUs (AMD EPYC).", "HSE06 band edges of a bulk crystal in our DFT code (8 atoms): 7 s on 16 vCPUs (AMD EPYC).", "r²SCAN+rVV10 relaxation of a slab in our DFT code, 5 runs (40 to 136 atoms): 67 to 605 s each on 16 vCPUs (AMD EPYC).", "r²SCAN+rVV10 single point of a slab in our DFT code, 5 runs (40 to 136 atoms): 28 to 397 s each on 16 vCPUs (AMD EPYC)."]}